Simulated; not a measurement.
{"formula": "RaHBr", "space_group": "P4/nmm", "property": "effective masses", "method": {"name": "r²SCAN+rVV10 without spin–orbit coupling or phonons, as the bare bands' conductivity masses, averaged over each edge's carriers at 300 K", "program": "The DFT code and BoltzTraP2 26.3.1", "known_error": "In our tests against HSE06 with spin–orbit coupling, r²SCAN's mean masses were 8% off for the electrons of 12 semiconductors and 13% off for the holes of nine, which were mostly too light."}, "notes": ["A carrier's mass is the harmonic mean over directions.", "The distance to the next band is the least at one k-point, among the states within 0.1 eV of the edge.", "Spin–orbit coupling on its heavy atoms can change the masses markedly.", "The remaining notes are on the crystal's structure and ground state.", "Nearly all the compounds of Ra from which the hull is built are copies of like elements' compounds, so a missing competing phase is likelier than usual.", "The gap in r²SCAN+rVV10 is typically 20 to 30% too narrow, by our tests."], "structure": {"origin_choice": 2, "cell": {"a": 4.673, "c": 7.461}, "sites": [["Ra", "2c", 0.25, 0.25, 0.196], ["H", "2a", 0.75, 0.25, 0], ["Br", "2c", 0.25, 0.25, 0.6585]], "relaxed_in": "r²SCAN+rVV10", "starting_structure": "a guess, made by putting other elements into another crystal's structure, with its cell estimated from like compounds, by learned potentials and a fit to DFT's volumes"}, "values": {"electron_mass_mₑ": 0.5, "electron_masses_by_direction_mₑ": {"in the ab plane": 0.43, "along c": 0.73}, "electron_density_of_states_mass_mₑ": 0.51, "effective_density_of_conduction_states_at_300_K_per_cm3": 9.1e+18, "conduction_bottom_at": "Z", "distance_to_the_next_conduction_band_eV": 0.53, "hole_mass_mₑ": 1.4, "hole_masses_by_direction_mₑ": {"in the ab plane": 5.9, "along c": 0.54}, "hole_density_of_states_mass_mₑ": 2.5, "effective_density_of_valence_states_at_300_K_per_cm3": 1e+20, "valence_top_at": "Z", "distance_to_the_next_valence_band_eV": 0.48}, "ground_state": {"method": "r²SCAN+rVV10", "program": "dft", "energy_above_hull_meV_per_atom": 0, "magnetic_order": "none"}, "run_times": {"this_property": ["r²SCAN+rVV10 single point with band energies (6 atoms, 75 k-points, bands at 50 k-points): 19 s on 4 vCPUs (Intel Xeon).", "r²SCAN+rVV10 single point with band energies, 4 runs (6 atoms, 75 k-points): from 7 s (bands at 177 k-points) to 9 s (bands at 320 k-points) on 16 vCPUs, summing to 32 s.", "BoltzTraP2, band interpolation and Boltzmann transport (6 atoms, 3 bands, 371 irreducible k-points): 4 s on 4 vCPUs (Intel Xeon).", "Together these used 10 vCPU-minutes."]}}